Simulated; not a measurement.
{"title": "Diffusion of Sb through Nb₂N, as an interstitial", "series": ["Guests in Nb₂N, between the sites", "Sb in conducting nitrides, between the sites"], "method": "Plane-wave PAW DFT in our DFT code, in a neutral periodic cell of the ideal crystal, of fixed size, at 0 K, with no zero-point energy or spin–orbit coupling. The learned potential PET-OMat-S 1.0 proposed starting structures, and gives none of the values. r²SCAN relaxed them with quicker settings: a 2×2×2 k-mesh, a smearing of 0.2 eV, coarser grids, larger cores for a host's late metals, and plane waves that fade out around 390 eV. r²SCAN's energies are single points at those structures, on a 6×6×6 mesh (interpolated from a coarser one) with that cutoff at 510 eV and a search for lower electronic and magnetic states, and are extrapolated from a smearing of 0.1 eV to none. PBEsol, RPBE and optB86b-vdW gave single points on the coarse mesh, with spin only where r²SCAN has moments and with those structures stretched to each one's own lattice, and take r²SCAN's correction for the mesh.", "search": "The potential found 19 forms and tried 99 paths between them. r²SCAN then made 25 relaxations, screened the saddles that could matter by single points, and made 13 climbing-image elastic bands, from bent starts. No saddle's vibrations were calculated. The search lets the guest push out a host atom that stays near, but adds no other defect to the ideal crystal. This is diffusion through the perfect lattice, while in a real film grain boundaries are often much faster.", "definitions": "The migration barrier is the highest saddle of the lowest path found on which the guest can travel without end, over the defect's lowest form. The highest saddle over the guest's own element is the solution energy plus the barrier. The guest comes from rhombohedral Sb. A relaxation volume is by how much the defect would swell the crystal at a fixed shape (which the bulk modulus also assumes), and directions are on the conventional cell's three axes.", "known_errors": "Interstitials' barriers in compounds haven't been checked against measurements. In tests, a final mesh 1.6 times as dense moved 9 barriers by 0.01 eV on average (0.4% of their size, and 0.03 eV at most), and 21 vacancies' formation energies by 0.03 eV on average (1.4% of their size, and 0.13 eV at most). Cells of twice the size moved 14 barriers by 0.09 eV on average (3.0% of their size, and 0.39 eV at most), and 12 vacancies' formation energies by 0.07 eV on average (2.3% of their size, and 0.29 eV at most). VASP in our DFT code's place moved 7 barriers by 0.01 eV on average (0.3% of their size, and 0.02 eV at most), and 4 vacancies' formation energies by 0.01 eV on average (0.3% of their size, and 0.02 eV at most). The search can miss a lower path or form. Of 53 routes that a test searched again, twice as hard and with other potentials, 4 ended with a saddle or a resting form over 0.1 eV lower, and 2 with one that much higher, by up to 23% of the barrier. ", "doubts": ["Some of these results are doubtful; see the notes after them."], "host": {"name": "Nb₂N", "structure": "ε-Fe₂N type, a hexagonal metal with half its octahedral holes filled", "space_group": "P-31m (162)", "r²SCAN lattice constants, Å": [5.304, 5.304, 4.977], "r²SCAN bulk modulus, GPa": 270, "supercell": "108 sites, at least 11.72 Å from their images", "formation energy, eV per atom": {"r²SCAN": -1.05, "PBEsol": -1.07, "RPBE": -0.81, "optB86b-vdW": -1.05}, "r²SCAN mean Bader charges, e": {"Nb": 0.89, "N": -1.78}, "r²SCAN chemical potentials, in eV from the pure elements'": {"Nb-rich": {"Nb": 0.0, "N": -3.15}, "N-rich": {"Nb": -1.58, "N": 0.0}}}, "values": {"migration barrier, eV": {"r²SCAN": 0.99, "PBEsol": 0.66, "RPBE": 0.81, "optB86b-vdW": 0.68}, "solution energy, eV": {"r²SCAN": 7.94, "PBEsol": 8.13, "RPBE": 7.9, "optB86b-vdW": 7.94}, "highest saddle over the guest's own element, eV": {"r²SCAN": 8.93, "PBEsol": 8.79, "RPBE": 8.71, "optB86b-vdW": 8.62}, "directions": "That barrier is for travel within the (0 0 1) plane or any equivalent.", "migration barrier in all three dimensions, eV": {"r²SCAN": 2.15, "PBEsol": 2.08, "RPBE": 1.91, "optB86b-vdW": 2.04}, "with the guest never resting on a host atom's site": {"lowest such form over the lowest of all, eV": {"r²SCAN": 0.44, "PBEsol": 0.17, "RPBE": 0.31, "optB86b-vdW": 0.22}, "migration barrier from that form, eV": {"r²SCAN": 0.55, "PBEsol": 0.49, "RPBE": 0.51, "optB86b-vdW": 0.46}}, "agreement": "r²SCAN, PBEsol, RPBE and optB86b-vdW put the migration barrier from 0.66 to 0.99 eV, a spread of 33% of r²SCAN's value."}, "rates": {"about": "Each is log₁₀ of a rate in s⁻¹, as ν exp(−E/kT) with that functional's energy. ν is 2.6 THz, the frequency in a sine-shaped well of the limiting hop's r²SCAN height, length and mass. That leaves out the entropy and the number of equivalent hops, which can add two or more decades, and an error of 0.1 eV is 0.75 decades at 400 °C.", "one interstitial's passages over the highest saddle": {"100 °C": {"r²SCAN": -1.0, "PBEsol": 3.5, "RPBE": 1.4, "optB86b-vdW": 3.3}, "400 °C": {"r²SCAN": 5.0, "PBEsol": 7.5, "RPBE": 6.3, "optB86b-vdW": 7.4}, "800 °C": {"r²SCAN": 7.8, "PBEsol": 9.3, "RPBE": 8.6, "optB86b-vdW": 9.2}}}, "the lowest form, in r²SCAN": {"form": "The guest is on a site of N, 0.38 Å from its centre. An atom of N (3.2 Å from the guest) lies off the sites, 2.14 Å from an atom of Nb.", "guest's nearest atoms' distances, Å": {"Nb": [2.54, 2.54, 2.57, 2.58, 2.63, 2.66], "N": [2.95, 3.11, 3.16]}, "guest's Bader charge, e": -0.97, "guest's Bader volume, Å³": 21.8, "guest's moment, μB": 0.0, "relaxation volume, Å³": 29.0, "atoms around the guest (x y z from it, Å)": "Nb 1.51 1.38 1.50; Nb -1.25 1.36 -1.75; Nb -2.13 -0.23 1.43; Nb 2.08 -0.28 -1.49; Nb 0.97 -2.08 1.27; Nb -0.82 -2.06 -1.47; N -2.69 1.21 -0.11; N 2.86 1.20 -0.15; N -2.57 -1.84 -0.09; Nb -1.61 2.68 1.12; N 0.08 -3.44 -0.11"}, "the highest saddle, in r²SCAN": {"on a hop in which": "the guest moves 1.71 Å", "guest's nearest atoms' distances, Å": {"Nb": [2.42, 2.42, 2.71, 2.71, 2.71, 2.71], "N": [2.82, 2.83, 3.01, 3.01, 3.01, 3.01]}, "guest's Bader charge, e": -0.67, "guest's Bader volume, Å³": 19.4, "guest's moment, μB": 0.0, "relaxation volume, Å³": 23.3, "atoms around the guest (x y z from it, Å)": "Nb -0.78 1.35 -1.85; Nb 0.78 -1.35 1.85; Nb -2.24 0.84 1.27; Nb 2.24 -0.84 -1.27; Nb 0.39 2.36 1.27; Nb -0.39 -2.36 -1.27; N -1.41 2.44 -0.01; N 1.41 -2.45 0.01; N -1.35 -0.74 -2.59; N 1.31 0.80 -2.59; N -1.31 -0.80 2.59; N 1.35 0.74 2.59; Nb 2.16 2.25 -1.27; Nb 3.03 0.74 1.27; Nb -3.03 -0.75 -1.27; Nb -2.16 -2.25 1.27"}, "path": {"about": "Energies here are r²SCAN's with the quicker settings, over form A, which is the lowest with the final ones. These hops can be repeated without end, and each round advances the guest by 2.65 Å along [1 1 0] on average.", "forms": {"A": {"energy, eV": 0.0, "form": "The guest is on a site of N, 0.38 Å from its centre. An atom of N (3.2 Å from the guest) lies off the sites, 2.14 Å from an atom of Nb."}, "B": {"energy, eV": 0.48, "form": "The guest lies off the sites, 1.74 Å from the nearest. Empty or shared sites: Nb (1.7 Å from the guest), Nb (1.7 Å from the guest). An atom of Nb (2.5 Å from the guest) lies off the sites, 2.13 Å from an atom of N. An atom of Nb (2.5 Å from the guest) lies off the sites, 2.13 Å from an atom of N."}}, "hops": [{"from": "B", "to": "B", "in which": "the guest moves 1.71 Å", "top, eV": 0.98}, {"from": "B", "to": "B", "in which": "the guest moves 1.17 Å", "top, eV": 0.69}]}, "notes_on_the_results": {"doubts": ["With the quicker settings r²SCAN also found a structure 0.95 eV under the lowest interstitial, in which the defect has come apart or disordered the host. It isn't counted."]}, "run_times": ["r²SCAN relaxation of the perfect supercell, in our DFT code (108 atoms): 61 s on 16 vCPUs (AMD EPYC).", "r²SCAN single points at the full cutoff, on the fine mesh with a search for lower electronic states, and on the coarse mesh, in our DFT code (108 atoms): 679 s on 16 vCPUs (AMD EPYC).", "single points in PBEsol, RPBE, optB86b-vdW, in our DFT code (108 atoms): 146 s on 8 vCPUs (AMD EPYC).", "relaxations of a reference crystal or molecule in each functional, in our DFT code, 8 runs (1 to 9 atoms): 7 to 87 s each on 8 vCPUs (AMD EPYC).", "a search for forms and paths with the learned potential PET-OMat-S 1.0, which only proposes structures (109 atoms): 1,269 s on 8 vCPUs (Intel Xeon).", "a stretch of the search for the lowest path, which is many r²SCAN relaxations and elastic bands, in our DFT code (109 atoms): 444 s on one H100.", "r²SCAN single points at the full cutoff, on the fine mesh with a search for lower electronic states, and on the coarse mesh, in our DFT code, 6 runs (109 atoms): 33 to 44 s each on one H100.", "single points in PBEsol, RPBE, optB86b-vdW, in our DFT code (109 atoms): 30 s on one H100."]}